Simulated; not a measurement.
{"formula": "Ag2AsO4", "space_group": "Fddd", "property": "magnetic ground state among collinear orders", "method": {"name": "r²SCAN", "program": "dft", "known_error": "On oxides and halides that come out as metals without a U in our tests, it told rightly whether a magnet has a net moment or is an antiferromagnet in 25 of 44, and gave moments to 32 of 38 that have no magnetic order. Its competing phases and elements may have used any of our builds. Put on one zero, their energies agreed within 0.13 meV per atom in nine of ten, but about one magnetic run in fifty ended in another state."}, "notes": ["The moments are spins alone, and a site's is that within a sphere whose radius is about 0.4 of its atom's shortest bond.", "Without a U, r²SCAN can turn an insulating oxide or halide with moments into a metal.", "r²SCAN can give a metal moments that are too large, or that the real one lacks, and can choose the wrong order."], "caution": "Some of these results are doubtful; see the notes after them.", "values": {"magnetic_order": "ferromagnetic", "kind_of_order_is_decided_in_this_method": true, "net_moment_μB_per_formula_unit": 1.0, "magnetisation_T": 0.12, "site_moments_μB": {"Ag": 0.26, "O": 0.11}, "spin_polarisation_at_fermi_level_percent": -99, "whole_band_gap_of_the_insulating_spin_eV": 1.49, "list_of_orders": [{"order": "parallel spins", "energy_meV_per_magnetic_atom": 0}, {"order": "spins opposed in all of the Ag–Ag pairs at 3.39 Å, none of the bridged Ag–Ag pairs at 3.56 Å and all of the other Ag–Ag pairs at 3.56 Å", "energy_meV_per_magnetic_atom": 9.3}, {"order": "spins opposed in half of the Ag–Ag pairs at 3.39 Å, 1/4 of the bridged Ag–Ag pairs at 3.56 Å and none of the other Ag–Ag pairs at 3.56 Å", "energy_meV_per_magnetic_atom": 11.2}]}, "structure": {"origin_choice": 2, "cell": {"a": 6.004, "b": 10.285, "c": 12.273}, "sites": [["Ag", "16f", 0.125, 0.4521, 0.125], ["As", "8a", 0.125, 0.125, 0.125], ["O", "32h", 0.0344, 0.2741, 0.4524]], "relaxed_in": "r²SCAN", "starting_structure": "a guess, made by putting other elements into another crystal's structure, and relaxing or resizing it with learned potentials"}, "ground_state": {"method": "r²SCAN", "program": "dft", "energy_above_hull_meV_per_atom": 0}, "notes_on_the_results": {"notes": ["By their coarse meshes of k-points, the list's energies can be several meV off.", "The polarisation is averaged over about 0.1 eV, and is negative since it favours the minority spin.", "This is the lowest state found from ten collinear starts. The list's distances and energies, per Ag, are from rougher runs with fewer k-points, on the structure relaxed from parallel spins. With the two compared states relaxed and with the full k-points, the best other state (spins opposed in none of the Ag–Ag pairs at 3.39 Å, half of bridged Ag–Ag at 3.56 Å and all of other Ag–Ag at 3.56 Å) lies 7.1 meV per Ag higher. The list leaves out further states, from +11.7 up.", "It is a half-metal, with its gap in the majority spin."]}}